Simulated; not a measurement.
{"property": "energy of slip along a plane", "host": "InAs", "host_structure": "zinc-blende", "slip": "slip by 1/2[1 -1 0] on (1 1 1), in the shuffle set", "condition": "+3% of normal strain", "series": ["The slip by 1/2[1 -1 0] on (1 1 1), in the shuffle set in zinc-blende InAs, by normal strain"], "definition": "It's the generalised stacking-fault energy: the excess over the perfect crystal, for each unit of area, as the crystal above a plane slips on that below. Its highest value is the unstable fault energy, and isn't a dislocation's Peierls barrier. On the straight path the atoms and the cell relax only along the normal. Its second half mirrors its first. On the free path they also relax sideways, at right angles to the vector. No atom relaxes along the vector, and the plane keeps its smallest cell, so a lower route may exist. The strain lies along the normal, with the plane's lattice held. Every functional's energy is at r²SCAN's constant normal stress, and counts the work done against that, which is most of the strain's effect, so their agreement on it says little.", "method": "r²SCAN, with plane waves and PAW, in a leaning periodic cell of 12 atoms with no vacuum, and one slip plane in its 22 Å. The learned potential PET-MAD mapped 165 shifts, up to 1.5 Å to either side of the straight path, in the unstrained neutral crystal. Its lowest route gave the free path's starts. The plane waves faded out smoothly about a cutoff of 390 eV, with Gaussian smearing of 0.05 eV, and energies are taken to zero width. It was relaxed on 6×6×1 (generalised) k-points, and its energy is on 11×11×1 (generalised). The DFT code's search for lower electronic states ran on each final structure, and included magnetic ones. HSE06, PBEsol and LDA repeated the highest points as single points on r²SCAN's structures, at 300, 300 and 300 eV. The structures were scaled by 0.996 for PBEsol and 0.986 for LDA, which brings the pure host to that functional's own volume. HSE06 took the coarser mesh, and its energies add r²SCAN's change from that to the finer one. There is no spin–orbit coupling, and no vibration or temperature. Neighbours are listed out to 3.23 Å, or to 1.22 times the nearest one's distance if that is more.", "known_errors": "The energy of slip hasn't been checked against measurements. Cells half as long again moved six curves' tops by 0.3% on average. A search on a wider grid, with about four times the points, found no lower unbroken path for any of 20 curves drawn at random. The effect of strain or of carriers hasn't been checked against measurements.", "doubts": ["Some of these results are doubtful; see the notes after them."], "geometry_r2SCAN": {"vector_in_the_printed_cells_ang": [2.16, -3.741, 0.0], "its_length_ang": 4.32, "gap_between_the_atomic_planes_ang": 2.694}, "straight_path": {"highest_energy_mJ_per_m2": {"r2SCAN": 871, "HSE06": 912, "PBEsol": 761, "LDA": 797}, "agreement": "The methods agree on the sign. They span 151, or 18% of their mean size.", "its_share_of_the_vector": 0.5, "steepest_slope_r2SCAN_GPa": 6.7, "curve_r2SCAN": {"share_of_the_vector": [0.062, 0.125, 0.188, 0.25, 0.312, 0.375, 0.438, 0.5], "energy_mJ_per_m2": [20.1, 80.5, 181, 319, 487, 666, 813, 871], "restoring_stress_GPa": [1.49, 2.98, 4.44, 5.74, 6.6, 6.37, 4.16, 0.0], "expansion_along_the_normal_ang": [-0.01, -0.02, -0.02, -0.03, -0.03, -0.03, 0.0, 0.01], "gap_on_the_mesh_eV": [0.91, 0.89, 0.85, 0.8, 0.71, 0.61, 0.52, 0.41], "shortest_distance_across_the_plane_ang": ["In–As 2.70", "In–As 2.72", "In–As 2.74", "In–As 2.79", "In–As 2.86", "In–As 2.96", "In–As 3.11", "In–As 3.28"]}, "at_the_highest_point_r2SCAN": {"on_the_coarser_mesh_mJ_per_m2": 870, "nearest_inequivalent_atoms": [{"element": "In", "height_ang": -4.95, "neighbours_ang": "3 As at 2.664, 1 As at 2.720", "bader_charge_e": 0.81}, {"element": "As", "height_ang": -2.23, "neighbours_ang": "3 In at 2.684, 1 In at 2.720", "bader_charge_e": -0.77}, {"element": "In", "height_ang": -1.23, "neighbours_ang": "3 As at 2.684", "bader_charge_e": 0.87}, {"element": "As", "height_ang": 1.23, "neighbours_ang": "3 In at 2.715, 2 In at 3.278", "bader_charge_e": -0.88}, {"element": "In", "height_ang": 2.31, "neighbours_ang": "1 As at 2.709, 3 As at 2.715", "bader_charge_e": 0.8}, {"element": "As", "height_ang": 5.01, "neighbours_ang": "3 In at 2.662, 1 In at 2.709", "bader_charge_e": -0.82}], "cell_ang": [[4.32, 0.0, 0.0], [2.16, 3.741, 0.0], [-1.08, 1.871, 21.807]], "atoms_ang": ["As 2.160 3.741 1.351", "In 2.160 1.247 2.284", "As 2.160 1.247 4.988", "In 4.320 2.494 5.925", "As 4.320 2.494 8.645", "In 2.160 3.741 9.638", "As 3.240 1.871 12.104", "In 1.080 3.118 13.176", "As 1.080 3.118 15.885", "In 3.240 4.365 16.815", "As 3.240 4.365 19.521", "In 3.240 1.871 20.454"]}}, "free_path": {"highest_energy_mJ_per_m2": {"r2SCAN": 813, "HSE06": 859, "PBEsol": 708, "LDA": 738}, "agreement": "The methods agree on the sign. They span 151, or 19% of their mean size.", "its_share_of_the_vector": 0.5, "curve_r2SCAN": {"share_of_the_vector": [0.062, 0.125, 0.188, 0.25, 0.312, 0.375, 0.438, 0.5, 0.562, 0.625, 0.688, 0.75, 0.812, 0.875, 0.938], "energy_mJ_per_m2": [20.1, 80.1, 179, 313, 472, 635, 764, 813, 764, 635, 472, 313, 179, 80.1, 20.1], "restoring_stress_GPa": [1.49, 2.96, 4.34, 5.52, 6.16, 5.69, 3.54, 0.0, -3.54, -5.69, -6.16, -5.52, -4.34, -2.95, -1.49], "expansion_along_the_normal_ang": [-0.01, -0.02, -0.03, -0.04, -0.06, -0.08, -0.09, -0.09, -0.09, -0.08, -0.06, -0.04, -0.03, -0.02, -0.01], "move_to_the_side_ang": [-0.02, -0.05, -0.1, -0.14, -0.26, -0.38, -0.46, -0.49, -0.46, -0.38, -0.26, -0.14, -0.1, -0.05, -0.02], "gap_on_the_mesh_eV": [0.91, 0.89, 0.85, 0.8, 0.74, 0.66, 0.5, 0.32, 0.5, 0.66, 0.74, 0.8, 0.85, 0.89, 0.91], "shortest_distance_across_the_plane_ang": ["In–As 2.70", "In–As 2.72", "In–As 2.74", "In–As 2.78", "In–As 2.85", "In–As 2.94", "In–As 3.07", "In–As 3.23", "In–As 3.07", "In–As 2.94", "In–As 2.85", "In–As 2.78", "In–As 2.74", "In–As 2.72", "In–As 2.70"]}, "at_the_highest_point_r2SCAN": {"on_the_coarser_mesh_mJ_per_m2": 813, "nearest_inequivalent_atoms": [{"element": "In", "height_ang": -4.89, "neighbours_ang": "2 As at 2.663, 1 As at 2.668, 1 As at 2.713", "bader_charge_e": 0.82}, {"element": "As", "height_ang": -2.18, "neighbours_ang": "1 In at 2.645, 2 In at 2.702, 1 In at 2.713", "bader_charge_e": -0.78}, {"element": "In", "height_ang": -1.19, "neighbours_ang": "1 As at 2.645, 2 As at 2.702", "bader_charge_e": 0.87}, {"element": "As", "height_ang": 1.19, "neighbours_ang": "1 In at 2.671, 2 In at 2.743, 2 In at 3.235", "bader_charge_e": -0.89}, {"element": "In", "height_ang": 2.27, "neighbours_ang": "1 As at 2.671, 1 As at 2.704, 2 As at 2.743", "bader_charge_e": 0.8}, {"element": "As", "height_ang": 4.98, "neighbours_ang": "3 In at 2.662, 1 In at 2.704", "bader_charge_e": -0.83}], "cell_ang": [[4.32, 0.0, 0.0], [2.16, 3.741, 0.0], [-1.502, 1.627, 21.709]], "atoms_ang": ["As 2.272 3.806 1.398", "In 2.272 1.312 2.331", "As 2.292 1.323 5.032", "In 4.455 2.572 5.971", "As 4.297 2.481 8.678", "In 2.102 3.707 9.668", "As 2.891 1.669 12.052", "In 0.686 2.890 13.135", "As 0.761 2.933 15.837", "In 2.921 4.180 16.769", "As 2.928 4.184 19.472", "In 2.927 1.690 20.406"]}}, "perfect_crystal_r2SCAN": {"space_group": "F-43m (216)", "unstrained_cell_to_which_the_indices_refer": {"a_ang": 6.109, "b_ang": 6.109, "c_ang": 6.109, "alpha": 90.0, "beta": 90.0, "gamma": 90.0}, "bulk_modulus_at_fixed_shape_and_sites_GPa": 57, "unstrained_gap_eV": 0.09, "stress_xx_yy_zz_GPa_tension_positive": [0.8, 0.8, 3.0], "atoms": [{"element": "As", "neighbours_ang": "3 In at 2.665, 1 In at 2.694", "bader_charge_e": -0.84}, {"element": "In", "neighbours_ang": "3 As at 2.665, 1 As at 2.694", "bader_charge_e": 0.84}]}, "notes_on_the_results": {"doubts": ["In HSE06 the DFT code warned of gap_may_close. That is a numerical caution on a cell with little or no gap, and not a finding."]}, "run_times": ["r²SCAN relaxation of the perfect crystal, in the DFT code (2 atoms): 10 s on 8 vCPUs (AMD EPYC).", "a search of paths of slip on the learned potential PET-MAD (8 atoms): 21 s on 16 vCPUs (Intel Xeon).", "r²SCAN single points of the perfect crystal, in the DFT code (12 atoms): 33 s on 8 vCPUs (AMD EPYC).", "r²SCAN relaxations and single points along a slip, in the DFT code, 3 runs (12 atoms): 63 to 1,012 s each on 16 vCPUs (AMD EPYC, Intel Xeon 6975P-C).", "HSE06 single points on r²SCAN's structures, in the DFT code (12 atoms): 280 s on 16 vCPUs (Intel Xeon).", "PBEsol search for the perfect crystal's volume, in the DFT code (2 atoms): 4 s on 8 vCPUs (AMD EPYC).", "PBEsol single points on r²SCAN's structures, in the DFT code (12 atoms): 69 s on 16 vCPUs (Intel Xeon 6975P-C).", "LDA search for the perfect crystal's volume, in the DFT code (2 atoms): 4 s on 8 vCPUs (AMD EPYC).", "LDA single points on r²SCAN's structures, in the DFT code (12 atoms): 92 s on 16 vCPUs (Intel Xeon)."]}